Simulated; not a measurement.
{"reaction": "HfCl4 + SiH(OSiH3)3 → Hf(Si(OSiH3)3)Cl3 + HCl", "site": "SiH(OSiH3)3 stands for a hydride. The surface is silica.", "what": "Exchange. It breaks Hf–Cl and H–Si, and makes Hf–Si and H–Cl.", "about": "In area-selective deposition, unwanted growth often starts at a few sites or flaws of the surface that should stay bare. This is one first reaction at such a site, of a precursor, a fragment of one, an inhibitor, a co-reactant or a by-product. The second reactant is a small molecule that stands for one site of a surface, and its other groups only cap the bonds that would go on into the solid. It's free in the gas, so it lacks the solid's stiffness, crowding and neighbouring sites, and a cap that bends round and binds can set a value or a trend. Each molecule is taken as a monomer, though some dimerise, as many of Al's do. The entropies and rates are those of two free molecules, so they don't give a chance of sticking to a surface. The reaction was listed by rule, so the same pair may react faster in another way, and its molecules may never have been made. A complex may be held by a cap, and needn't be the lowest. Formulas show which atoms were joined at the start, and no multiple bonds.", "method": {"program": "PySCF 2.15.1, in Gaussian basis sets with density fitting. Elements beyond Kr have scalar-relativistic core potentials, and lighter ones no relativity.", "search": "The learned potential OrbMol-v2 searched each molecule's shapes, conformers and spins. It sought the path from random guesses with the bonds half made, and by drawing the free molecules together, and followed each saddle down on both sides. Isomers of one complex are taken to interconvert freely.", "structures": "The lowest few forms of each molecule and the lowest path's saddles were relaxed in ωB97X-D3(BJ), in def2-TZVP with def2-SVP on C and H. So were that path's intermediates, and the reactants' complex and the deepest one where the potential binds them by over 34 kJ/mol, in one whole spin. That functional also gave the harmonic vibrations (by finite differences), the dipoles, the Mayer bond orders and the Hirshfeld charges, whose free atoms are spherical, spin-restricted Hartree–Fock ones.", "energies": "Single points on those structures in def2-TZVPD, with no counterpoise correction. ωB97M-V is the main method, and each molecule has the spin that is lowest in it. Open shells are unrestricted, and so is a singlet saddle, pair's complex or molecule with a partly filled d shell, where ωB97X-D3(BJ) finds that lower. Those states were tested for stability only in that functional, from which the others start. The d⁰ molecules of Cr, Ru and Os were tested too, unless a doubt says otherwise, but are taken as open shells only where all four functionals prefer that by 8 kJ/mol or more, since exact exchange favours it. Other singlet molecules are restricted and untested. r²SCAN has no exact exchange, and usually puts barriers too low. Spin–orbit coupling is left out, but for the levels of free O, OH and halogen atoms, which are from separate first-order PBE0 runs in our DFT code.", "thermal_terms": "Ideal gases at 1 bar, of rigid rotors with unscaled harmonic vibrations, each in one conformer. The entropy of modes under about 100 cm⁻¹ is damped by Grimme's formula. All the methods share these terms."}, "known_errors": ["Against measurements on small molecules, ωB97M-V missed three of our five marks. Its reaction enthalpies are off by 7 kJ/mol on average (8%) in 27 cases with no transition metal, which passed, and by 20 (24%) in 14 with one, which missed. Its 16 rates of abstraction are off threefold on average, which passed. Its 12 other rates are off twentyfold, and their changes between like cases by 106%, which missed. The worst are its only two of transition metals: Ti(NMe2)4 with NH3 is ten million times too slow, for no known reason, and Fe(CO)4 with H2, which changes spin, 20,000 times too fast. Its 20 activation energies are off by 7 kJ/mol (42%), which missed. In that order CCSD(T), which lacks that Ti case, is off by 6%, 16%, elevenfold, eightfold and 21%. Four more cases have no calculated rate. Nearly all the rates are of silanes and germanes, and none is of Mo, W, Ru, Rh or Ir, nor of an exchange between centres, a silylation, an addition to an oxo or a transfer of O.", "In 47 random cases with a rate, most of them small, a separate search from other random starts gave one over ten times higher in 1 (2%), by 300,000 times, and over ten times lower in 2.", "DFT refines only the potential's lowest saddle for a stage, unless that fails. ", "No site's model was checked against a measurement on a surface. So a small difference between two sites may be chance."], "molecules": {"HfCl4": {"spin": "singlet", "reacting_bonds": ["Hf–Cl 2.31 Å, order 1.17"], "charges_e": ["Hf +0.66"], "dipole_D": 0.0, "symmetry_number": 12}, "SiH(OSiH3)3": {"spin": "singlet", "reacting_bonds": ["H–Si 1.47 Å, order 0.97"], "dipole_D": 0.9, "symmetry_number": 3}, "Hf(Si(OSiH3)3)Cl3": {"search": "This form is from a further search, which drew its ligands' loose donor atoms to the metal. It's 18 kJ/mol under the first search's in ωB97M-V, from which the path was sought.", "spin": "singlet", "reacting_bonds": ["Hf–Si 2.60 Å, order 0.87"], "charges_e": ["Hf +0.57"], "dipole_D": 3.69, "symmetry_number": 1}, "HCl": {"spin": "singlet", "reacting_bonds": ["H–Cl 1.28 Å, order 0.99"], "dipole_D": 1.26, "symmetry_number": 1}}, "reaction_enthalpy_at_298_K_kJ_mol": {"ωB97M-V": 200.7, "PW6B95-D3(BJ)": 196.7, "PBE0-D3(BJ)": 195.9, "r²SCAN-D4": 210.2, "range": "14.3 kJ/mol, 7% of their mean size", "signs": "agree"}, "of_which_zero_point_kJ_mol": -8.4, "reaction_entropy_at_298_K_J_mol_K": -8.5, "ωB97M-V_reaction_free_energy_at_1_bar_kJ_mol": {"100 °C": 204.5, "200 °C": 206.1, "300 °C": 207.6, "400 °C": 209.1}, "paths": [{"whole_spin": "singlet", "tries": 100, "path": "The lowest found, which DFT didn't confirm whole, so it has no rate. A lower one may exist.", "stages": [{"no_saddle_in_DFT": "The potential has one between the reactants' complex and the products' complex. DFT converged one from it, but its descents didn't reach those minima.", "electronic_energy_of_the_potentials_saddle_over_the_free_reactants_kJ_mol": {"ωB97M-V": 133.1, "PW6B95-D3(BJ)": 133.7, "PBE0-D3(BJ)": 139.9, "r²SCAN-D4": 147.7, "range": "14.6 kJ/mol, 11% of their mean size", "signs": "agree"}}], "lowest_complexes_found": [{"what": "the reactants' complex", "enthalpy_over_the_free_reactants_at_298_K_kJ_mol": {"ωB97M-V": -79.2, "PW6B95-D3(BJ)": -78.1, "PBE0-D3(BJ)": -66.3, "r²SCAN-D4": -60.3, "range": "18.9 kJ/mol, 27% of their mean size", "signs": "agree"}, "entropy_at_298_K_J_mol_K": -186.1, "parting": ["Hf–Cl 2.40 Å, order 1.03", "H–Si 1.46 Å, order 1.01"], "forming": ["Hf–Si 3.06 Å, order 0.04", "H–Cl 3.63 Å, order 0.00"], "other_bonds_between_the_two": ["Hf–O 2.32 Å, order 0.28", "Hf–O 2.31 Å, order 0.28"], "charge_on_the_first_reactants_atoms_e": -0.26}]}], "doubts": ["Some of these results are doubtful; see the notes after them."], "notes_on_the_results": {"doubts": ["In the product the new group has bent back and binds the metal again (Hf–O 2.22 Å, order 0.39), which lowers its enthalpy and entropy. A surface may not allow that, unless it's by a neighbouring group of the site itself."]}, "run_times": ["search over shapes, conformers and spins, with the learned potential OrbMol-v2, 4 runs (2 to 20 atoms): 10 to 83 s each on 4 vCPUs (AMD EPYC).", "ωB97X-D3(BJ) relaxations and vibrations, and single points in four functionals, in PySCF, 2 runs (5 to 17 atoms): 181 to 1,118 s each on 8 vCPUs (AMD EPYC).", "ωB97X-D3(BJ) relaxations and vibrations, and single points in four functionals, in PySCF, 2 runs (20 atoms): 2,033 to 2,328 s each on 32 vCPUs (AMD EPYC).", "ωB97X-D3(BJ) relaxations and vibrations, and single points in four functionals, in PySCF (2 atoms): 8 s on 4 vCPUs (AMD EPYC).", "search for a reaction's path, with the learned potential OrbMol-v2 (22 atoms): 723 s on 16 vCPUs (AMD EPYC).", "ωB97X-D3(BJ) saddle search and vibrations, and single points in four functionals, in PySCF (22 atoms): 24,282 s on 32 vCPUs (AMD EPYC).", "ωB97X-D3(BJ) relaxation of a complex, its vibrations, and single points in four functionals, in PySCF (22 atoms): 2,839 s on 32 vCPUs (AMD EPYC).", "search for forms with a further donor on the metal, with the learned potential OrbMol-v2 (20 atoms): 59 s on 8 vCPUs (AMD EPYC)."]}